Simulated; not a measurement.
{"formula": "BaSbS2F", "space_group": "P-1", "property": "orbital make-up of the electronic states", "method": {"name": "r²SCAN+rVV10, with Löwdin's projections of the states", "program": "our DFT code", "known_error": "In our tests on 61 crystals, our DFT code and VASP agreed within 0.05 eV on a centre and 1 point on a share nine times in ten, but another choice of orbitals often changes a share by 10 to 60% of itself, and typically moves a centre by 0.1 eV, or by 0.3 for an early metal's d and 0.7 for a metal's p."}, "notes": ["Our DFT code projects the states on free atoms' orbitals, made orthogonal by Löwdin's method, and our own script averages over energy, so counts and shares are approximate.", "A shell's centre is the mean energy of the middle 80% of its filled states, over all its element's atoms, and its marks are the means around their 10% and 90% points. Its count includes its share of the bonds, so a formally empty shell has one too.", "What a shell has below the lowest energy that is counted, as in the 2s bands of N, O and F, is left out, so its count can be short.", "Energies are from the valence-band top, and states are counted down to −12 eV, or −17 for Ba 5p and Sb 5s. A shell may have gaps between its marks, so its centre is a mean and needn't be a level. Weight in a distant band can pull a mark far out, and the centre too.", "The shares of the highest filled and the lowest empty state are means over any states that are degenerate with them. Those within 0.3 eV can differ, since a flatter band nearby can outweigh that state.", "The rest of the states lies in shells that aren't named, such as most elements' outer s, or in no orbital, as between the atoms. Most metals' empty p shells aren't projected on, so their neighbours' counts and shares take in part of that weight.", "The empty d shell of Ba is projected on for the shares, and not for the counts.", "The d shell of Ba is wide enough to take in part of the neighbours' states, so its weight in the filled states can be too high.", "These states are calculated without spin–orbit coupling, which would split Ba 5p and Sb 5p.", "The remaining notes are on the crystal's structure and ground state.", "The gap in r²SCAN+rVV10 is typically 20 to 30% too narrow, by our tests."], "structure": {"cell": {"a": 6.045, "b": 6.194, "c": 13.457, "alpha": 85.16, "beta": 85.74, "gamma": 89.75}, "sites": [["Ba", "2i", 0.2292, 0.4756, 0.114], ["Ba", "2i", 0.2707, 0.0167, 0.8872], ["Sb", "2i", 0.2359, 0.9694, 0.373], ["Sb", "2i", 0.2686, 0.6163, 0.6259], ["S", "2i", 0.1485, 0.361, 0.3804], ["S", "2i", 0.2156, 0.9569, 0.1981], ["S", "2i", 0.2841, 0.5282, 0.8001], ["S", "2i", 0.3454, 1.012, 0.628], ["F", "2i", -0.0001, 0.7504, 0.0013], ["F", "2i", 0.4999, 0.2532, 0.9983]], "relaxed_in": "r²SCAN+rVV10", "starting_structure": "a guess, made by putting other elements into another crystal's structure, and relaxing or resizing it with learned potentials"}, "values": {"filled_shells": {"Ba 5p": {"electrons_per_atom": 6.0, "centre_eV": -10.9, "lower_mark_eV": -11.4, "upper_mark_eV": -9.8}, "Sb 5s": {"electrons_per_atom": 1.8, "centre_eV": -7.99, "lower_mark_eV": -13.2, "upper_mark_eV": -1.3}, "Sb 5p": {"electrons_per_atom": 2.2, "centre_eV": -2.81, "lower_mark_eV": -6.4, "upper_mark_eV": -0.8}, "S 3p": {"electrons_per_atom": 4.8, "centre_eV": -1.61, "lower_mark_eV": -4.5, "upper_mark_eV": -0.3}, "F 2p": {"electrons_per_atom": 5.8, "centre_eV": -3.52, "lower_mark_eV": -4.0, "upper_mark_eV": -3.1}}, "shares_within_0.3_eV_of_the_valence_band_top_percent": {"S 3p": 78, "Sb 5p": 9, "Sb 5s": 7, "Ba 5d": 3, "F 2p": 1, "the rest": 3}, "shares_within_0.3_eV_of_the_conduction_band_bottom_percent": {"Sb 5p": 58, "S 3p": 23, "Sb 5s": 3, "Ba 5d": 3, "the rest": 12}, "shares_of_the_highest_filled_state_percent": {"S 3p": 82, "Sb 5p": 7, "Sb 5s": 6, "Ba 5d": 2, "F 2p": 1, "the rest": 2}, "shares_of_the_lowest_empty_state_percent": {"Sb 5p": 63, "S 3p": 21, "Ba 5d": 3, "Sb 5s": 3, "the rest": 11}}, "ground_state": {"method": "r²SCAN+rVV10", "program": "our DFT code", "energy_above_hull_meV_per_atom": 0, "magnetic_order": "none"}, "notes_on_the_results": {"notes": ["The highest energy at which Ba 5p holds most of the states is −10.51 eV, and the next band begins 2.10 eV above that."]}, "run_times": {"this_property": ["Our DFT code, r²SCAN+rVV10 single point with density of states, 2 runs (20 atoms, 48 k-points, 405-point k-mesh for the density of states): 76 to 84 s each on 16 vCPUs (AMD EPYC).", "Of these, the runs added for the analysis of the shells (methods run: r²SCAN+rVV10) used 20 vCPU-minutes.", "Of these, the runs added for the analysis of the band edges (methods run: r²SCAN+rVV10) used 22 vCPU-minutes.", "A calculation may also rest on runs that weren't added for it."]}}